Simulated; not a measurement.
{"series": "In clusters on bare rutile TiO₂(110)", "what_changes": "the number of atoms", "about": "These values are gathered from the members' own records, and the series may have further members that aren't given here. A pair of members is compared in the methods that have both. The methods disagree on it if two put it in opposite orders, each by more than any stated margin, and it's otherwise too close to tell if one is within that margin. Signs are counted likewise. A percentage is null where the mean size is within the margin. Agreement between methods doesn't show that they're right.", "quantities": [{"quantity": "binding of the last atom, against a lone adatom, in eV", "methods_and_checks": ["Slab DFT in our DFT code, on the lowest flat and heaped clusters that a search with learned potentials and DFT found. Each semilocal method relaxed those, and any hybrid's or VASP's values are single points. A positive binding is a gain. One that breaks or much stretches a bond of the slab counts as reacted, and is used only where no other was found, or where most clusters react. A cluster is heaped if an atom sits on top of others, or stands over 1.2 Å above one and clearly further from the slab, so an upright one counts. Any other is called flat, and can be tilted, puckered or even three-dimensional. Either may be a saddle. This method missed our own marks against measurements. In r²SCAN+rVV10, dimers' binding on metals had a median error of 47% (0.09 eV; always guessing the measured median gives 34%), too strong in 6 of 14, with the right sign in 10 of 11 changes over 0.1 eV. Lone atoms' binding, nearly all on metals, had a median error of 26% (0.53 eV; always guessing the measured median gives 15%), too strong in 21 of 26, with the right sign in 48 of 62 changes over 0.1 eV. Whether the flat cluster of six is the lower gave the observed wetting in 50 of 59 pairs, and wrongly said 'wets' in 9 and 'does not wet' in 0, while guessing that metals alone are wetted gets 50. No nitride, silica or passivated face was among these. The search can miss a form's lowest cluster, and the slab, its mesh or a sheet's cell can be too small. A search of twice the effort from another seed, on 25 random pairs whose surface mostly stays intact, ended over 0.1 eV lower for 8 of 129 structures and as much higher for 1 (by at most 1.2 eV, or 11% of that one's binding against free atoms). It found 6 forms that the first hadn't, and missed 3. With a denser mesh (and a metal one layer thicker) or a wider sheet, the binding per atom of 12 clusters of four against free atoms moved by at most 0.09 eV (2%). Heaped less flat moved by at most 0.11 eV (10% of its mean size), but for one case whose new search missed the lowest heap, by 2.0 eV."], "members": [{"member": "2 atoms", "note": "Its own record lists doubts.", "r²SCAN+rVV10": -0.35, "PBEsol": -0.39, "HSE06+D3(BJ)": -0.09}, {"member": "3 atoms", "note": "Its own record lists doubts.", "r²SCAN+rVV10": -0.4, "PBEsol": -0.45}, {"member": "4 atoms", "note": "Its own record lists doubts.", "r²SCAN+rVV10": -0.53, "PBEsol": -0.62}, {"member": "5 atoms", "note": "Its own record lists doubts.", "r²SCAN+rVV10": -0.51, "PBEsol": -0.59, "rev-vdW-DF2": -0.62}, {"member": "6 atoms", "note": "Its flat form's atoms differ in height by 0.9 Å, so that form isn't a level layer. Its own record lists doubts.", "r²SCAN+rVV10": -0.78, "PBEsol": -0.57, "rev-vdW-DF2": -0.85}], "agreement": {"margin": 0.05, "all methods": {"on_each_member's_sign": {"agree": 5, "disagree": 0}, "on_each_pair's_order": {"agree": 6, "disagree": 0, "too_close_to_tell": 4}}, "PBEsol against r²SCAN+rVV10": {"on_each_member's_sign": {"agree": 5, "disagree": 0}, "on_each_pair's_order": {"agree": 6, "disagree": 0, "too_close_to_tell": 4}, "mean_difference": -0.01, "mean_absolute_difference_as_percent_of_the_mean_size": 18.3, "mean_absolute_difference_in_changes_between_members_as_percent_of_their_mean_size": 64.6}, "rev-vdW-DF2 against r²SCAN+rVV10": {"on_each_member's_sign": {"agree": 2, "disagree": 0}, "on_each_pair's_order": {"agree": 1, "disagree": 0}, "mean_difference": -0.09, "mean_absolute_difference_as_percent_of_the_mean_size": 14.0, "mean_absolute_difference_in_changes_between_members_as_percent_of_their_mean_size": 14.8}}}, {"quantity": "heaped less flat, for the whole cluster (positive if flat is lower), in eV", "methods_and_checks": ["Slab DFT in our DFT code, on the lowest flat and heaped clusters that a search with learned potentials and DFT found. Each semilocal method relaxed those, and any hybrid's or VASP's values are single points. A positive binding is a gain. One that breaks or much stretches a bond of the slab counts as reacted, and is used only where no other was found, or where most clusters react. A cluster is heaped if an atom sits on top of others, or stands over 1.2 Å above one and clearly further from the slab, so an upright one counts. Any other is called flat, and can be tilted, puckered or even three-dimensional. Either may be a saddle. This method missed our own marks against measurements. In r²SCAN+rVV10, dimers' binding on metals had a median error of 47% (0.09 eV; always guessing the measured median gives 34%), too strong in 6 of 14, with the right sign in 10 of 11 changes over 0.1 eV. Lone atoms' binding, nearly all on metals, had a median error of 26% (0.53 eV; always guessing the measured median gives 15%), too strong in 21 of 26, with the right sign in 48 of 62 changes over 0.1 eV. Whether the flat cluster of six is the lower gave the observed wetting in 50 of 59 pairs, and wrongly said 'wets' in 9 and 'does not wet' in 0, while guessing that metals alone are wetted gets 50. No nitride, silica or passivated face was among these. The search can miss a form's lowest cluster, and the slab, its mesh or a sheet's cell can be too small. A search of twice the effort from another seed, on 25 random pairs whose surface mostly stays intact, ended over 0.1 eV lower for 8 of 129 structures and as much higher for 1 (by at most 1.2 eV, or 11% of that one's binding against free atoms). It found 6 forms that the first hadn't, and missed 3. With a denser mesh (and a metal one layer thicker) or a wider sheet, the binding per atom of 12 clusters of four against free atoms moved by at most 0.09 eV (2%). Heaped less flat moved by at most 0.11 eV (10% of its mean size), but for one case whose new search missed the lowest heap, by 2.0 eV."], "members": [{"member": "3 atoms", "note": "Its own record lists doubts.", "r²SCAN+rVV10": 0.62, "PBEsol": 0.47}, {"member": "4 atoms", "note": "Its own record lists doubts.", "r²SCAN+rVV10": 0.5, "PBEsol": 0.32, "rev-vdW-DF2": 0.7, "HSE06+D3(BJ)": 0.45}, {"member": "5 atoms", "note": "Its own record lists doubts.", "r²SCAN+rVV10": 0.57, "PBEsol": 0.36, "rev-vdW-DF2": 0.74}, {"member": "6 atoms", "note": "Its flat form's atoms differ in height by 0.9 Å, so that form isn't a level layer. Its own record lists doubts.", "r²SCAN+rVV10": 0.32, "PBEsol": -0.04, "HSE06+D3(BJ)": 0.17}], "agreement": {"margin": 0.05, "all methods": {"on_each_member's_sign": {"agree": 3, "disagree": 0, "too_close_to_tell": 1}, "on_each_pair's_order": {"agree": 4, "disagree": 0, "too_close_to_tell": 2}}, "PBEsol against r²SCAN+rVV10": {"on_each_member's_sign": {"agree": 3, "disagree": 0, "too_close_to_tell": 1}, "on_each_pair's_order": {"agree": 4, "disagree": 0, "too_close_to_tell": 2}, "mean_difference": -0.225, "mean_absolute_difference_as_percent_of_the_mean_size": 44.8, "mean_absolute_difference_in_changes_between_members_as_percent_of_their_mean_size": 68.0}, "rev-vdW-DF2 against r²SCAN+rVV10": {"on_each_member's_sign": {"agree": 2, "disagree": 0}, "on_each_pair's_order": {"agree": 0, "disagree": 0, "too_close_to_tell": 1}, "mean_difference": 0.185, "mean_absolute_difference_as_percent_of_the_mean_size": 34.6, "mean_absolute_difference_in_changes_between_members_as_percent_of_their_mean_size": 42.9}, "HSE06+D3(BJ) against r²SCAN+rVV10": {"on_each_member's_sign": {"agree": 2, "disagree": 0}, "on_each_pair's_order": {"agree": 1, "disagree": 0}, "mean_difference": -0.1, "mean_absolute_difference_as_percent_of_the_mean_size": 24.4, "mean_absolute_difference_in_changes_between_members_as_percent_of_their_mean_size": 55.6}}}]}